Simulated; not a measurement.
{"material": "P3₁21 Te(10-10) on P3₁21 GeO₂(10-11)", "family": "junctions of semiconductors and insulators", "design": {"substrate": "GeO2 P3_121", "film": "Te", "fit": 1}, "method": "One abrupt interface between two stoichiometric slabs in vacuum, at 0 K, with the film strained to the substrate. Indices are on the axes of each space group's standard setting. Each crystal was relaxed beforehand in r²SCAN+rVV10 in VASP. The learned potential PET-MAD ranked its faces and endings, and with D3 chose the arrangement, and but for magnetic metals and some other magnets set the film's thinning and inner displacements and each slab's far face, which DFT holds as they are. r²SCAN+rVV10 in our DFT code (PAW, 480 eV, dipole correction) relaxed up to 6 Å on each side of the interface, and the same atoms of each slab alone, for up to three pairs of endings. The values are those of the pair with the highest work of separation less the cost of its two cuts, which is the potential's less what the bare slabs gain in DFT. That pair's bare substrate is then looked up in a table, made once beforehand, of the slabs that this library's calculations relaxed for the same cut of that face. The lowest in the same cell and on the same k-mesh is taken, unless one on another mesh, or in a smaller cell that tiles this one, is clearly lower. Any with more paired anions is passed over. The table's slab is run as it stands, in this cell and on this k-mesh, and here it's 0.40 J/m² lower than the search's own. So the work of separation, the substrate's bare levels and the dipole are that slab's. The bare film is the search's own, and may not be its lowest. The film is then joined to that slab again, as it is wherever under 0.5 J/m² of work is left. On that build the new cell ends 0.09 J/m² below the first, so it's reported, and its positions from the learned potential are that placing's. The single points of both bare slabs are then that build's too, as are the bulk runs that line the slabs up. HSE06's edges are from an earlier build, and keep the places that they have there against the middle of r²SCAN+rVV10's gap. Band edges are those of the unstrained bulk crystals in HSE06, plus any spin–orbit shift, lined up by the atoms' potentials in each slab's middle, and followed to the interface along any field there. The spin–orbit shifts of Te are HSE06's own, on that build. They're how far the whole zone's edges move, against the mean potential, when the coupling is turned on. The spin–orbit shifts of GeO₂ are from r²SCAN in VASP.", "check_against_measurements": {"summary": "The valence offsets were compared with published measurements on 103 pairs, whatever face was measured, and the conduction offsets on 40, many of them derived from measured gaps. They were 0.91 and 0.93 eV off (root mean square). Half of the valence offsets were within 0.38 eV, but 19 missed by over 1 eV, and the worst by 3.9 eV. Sorted afterwards, those with a face that is said to be made neutral by a partly filled plane, or with a warning of a field, did no better than predicting no change, and those with a gap of over 6 eV were about 1.2 eV off. The work and the dipole are unchecked. About a fifth of the library was added after this comparison: most of its magnets, ordered alloys and semimetals, every crystal of over 24 atoms, and those with Pr, Nd or a noble gas.", "properties": {"valence offset": {"bar": "missed, with a mean error in a change of 0.92 eV, against a bar of 0.35 and 1.76 for predicting no change", "least_change_taken_as_resolved": "0.95 eV"}, "conduction offset": {"bar": "missed, with a mean error in a change of 0.70 eV, against a bar of 0.35 and 1.42 for predicting no change", "least_change_taken_as_resolved": "0.95 eV"}}}, "warnings": ["Nothing tests how far the two crystals would react in time, or whether this interface could be grown. Other faces, endings or oxygen contents can give very different values."], "caution": "Some of these results are doubtful; see the notes after them.", "substrate": {"formula": "GeO2", "space_group": "P3_121", "lattice_lengths_A": [4.927, 4.927, 5.651], "face": "(10-11)", "cells_in_the_ending": 1, "outer_planes_before_relaxing": "O, GeO at 0.9 Å, GeO₂ at 1.3 Å, GeO at 1.8 Å", "on_the_relaxed_bare_face": "each element's outermost atom lies at a depth of 0.0 Å for O and 1.1 Å for Ge", "hse06_gap_eV": 5.43, "r2scan_rvv10_gap_without_spin_orbit_coupling_eV": 4.14, "spin_orbit_coupling_included": true, "bare_ionisation_energy_eV": 9.5, "bare_electron_affinity_eV": 4.07}, "film": {"formula": "Te", "space_group": "P3_121", "lattice_lengths_A": [4.467, 4.467, 5.95], "face": "(10-10)", "cells_in_the_ending": 1, "outer_planes_before_relaxing": "Te, Te at 1.0 Å, Te at 2.1 Å", "note": "The lattice lengths are the unstrained crystal's, and the bare levels the strained film's.", "hse06_gap_eV": 0.36, "r2scan_rvv10_gap_without_spin_orbit_coupling_eV": 0.35, "spin_orbit_coupling_included": true, "bare_ionisation_energy_eV": 4.63, "bare_electron_affinity_eV": 4.28}, "fit": "4 cells of Te(10-10) on 3 of GeO₂(10-11), with [1-21-3] along [2-1-1-3], in 104.7 Å² and 234 atoms; the film is strained by +2.1% and −3.5% in the plane and +0.2% along its normal", "values": {"valence_offset_eV": 4.73, "conduction_offset_eV": -0.35, "work_of_separation_J_per_m2": 0.21, "shortest_distance_across_A": 3.19, "interface_dipole_eV": -0.14, "alignment": "straddling (type I), with the lower conduction edge in Te and the higher valence edge in Te"}, "standard_errors": {"valence_offset_eV": 0.37, "conduction_offset_eV": 0.37, "work_of_separation_J_per_m2": 0.05, "shortest_distance_across_A": 0.58, "interface_dipole_eV": 0.37}, "definitions": {"valence_offset_eV": "The film's valence edge less the substrate's.", "conduction_offset_eV": "The film's conduction edge less the substrate's.", "work_of_separation_J_per_m2": "The energy to part the interface into two relaxed slabs, with the film still strained.", "shortest_distance_across_A": "The shortest distance between an atom of the substrate and one of the film.", "interface_dipole_eV": "How far joining raises the film's levels against the substrate's, from where a common vacuum level puts them.", "standard_errors": "Rough allowances for tied endings or joined cells, a field in a slab, charge in r²SCAN's bands or a semimetal's gap on the k-mesh. They aren't statistical, and leave out the method's own error."}, "search": ["the learned potential PET-MAD, with D3's dispersion, relaxed 32 placings, and has a work of separation of 0.52 J/m² for the first joined cell, against its own bare slabs", "GeO₂ ends, before relaxing and in one cell of its face, in O, GeO at 0.9 Å, GeO₂ at 1.3 Å, GeO at 1.8 Å", "Te ends, before relaxing and in one cell of its face, in Te, Te at 1.0 Å, Te at 2.1 Å", "Te is chiral, and the search may have laid it in either hand"], "other_endings": [], "bonding": "shortest distance across 3.19 Å (Te–O, the film's atom first); contacts within 1.17 times their covalent radii and 0.7 Å of both atoms' shortest: none", "structure": {"cell_A": [[2.464, 7.081, 0.0], [-12.319, 7.081, 0.0], [0.0, 0.0, 57.6]], "symbols": "O O Ge O Ge O Ge O O O O Ge O Ge O Ge O O O O Ge O Ge O Ge O O O O Ge O Ge O Ge O O O O Ge O Ge O Ge O O O O Ge O Ge O Ge O O O O Ge O Ge O Ge O O O O Ge O Ge O Ge O O O O Ge O Ge O Ge O O O O Ge O Ge O Ge O O O O Ge O Ge O Ge O O O O Ge O Ge O Ge O O O O Ge O Ge O Ge O O O O Ge O Ge O Ge O O O O Ge O Ge O Ge O O O O Ge O Ge O Ge O O O O Ge O Ge O Ge O O O O Ge O Ge O Ge O O Te Te Te Te Te Te Te Te Te Te Te Te Te Te Te Te Te Te Te Te Te Te Te Te Te Te Te Te Te Te Te Te Te Te Te Te Te Te Te Te Te Te Te Te Te Te Te Te Te Te Te Te Te Te Te Te Te Te Te Te Te Te Te Te Te Te Te Te Te Te Te Te", "substrate_atoms": 162, "positions_from_the_learned_potential_A": [[-5.87, 9.01, 7.16], [-7.84, 11.11, 7.87], [-3.44, 7.06, 9.26], [-7.54, 5.78, 8.46], [-6.79, 9.74, 8.31], [-10.03, 6.81, 9.01], [-8.39, 12.34, 8.91], [-3.0, 8.7, 9.32], [-5.99, 10.43, 9.8], [-8.42, 11.88, 10.62], [-8.05, 6.72, 11.21], [-6.24, 9.83, 11.39], [-5.39, 8.3, 11.69], [-7.05, 5.28, 11.85], [-7.82, 9.54, 12.08], [-3.77, 8.08, 12.28], [-5.66, 11.13, 12.42], [-8.56, 12.86, 13.21], [-3.63, 7.54, 13.92], [-5.66, 9.28, 14.71], [-8.75, 12.38, 14.88], [-7.95, 10.85, 15.17], [-4.66, 7.95, 15.27], [-7.95, 5.05, 15.36], [-6.29, 10.6, 15.65], [-10.59, 6.62, 15.83], [-3.63, 8.36, 16.62], [-6.1, 10.12, 17.33], [-8.13, 11.85, 18.11], [-3.83, 7.87, 18.29], [-7.95, 6.34, 18.58], [-7.13, 10.52, 18.67], [-5.49, 7.62, 18.77], [-8.75, 13.17, 19.06], [-3.2, 9.2, 19.23], [-6.1, 10.93, 20.02], [-8.56, 12.69, 20.73], [-3.15, 7.33, 21.72], [-6.28, 10.38, 21.68], [-5.43, 8.85, 21.84], [-7.08, 5.96, 22.11], [-7.96, 10.18, 22.11], [-3.84, 8.69, 22.54], [-5.62, 11.71, 22.61], [-8.46, 13.34, 23.46], [-3.86, 8.39, 24.29], [-6.29, 9.77, 24.26], [-8.77, 12.93, 25.13], [-7.97, 11.5, 25.74], [-5.27, 8.72, 25.29], [-8.01, 5.55, 25.38], [-6.31, 11.07, 25.49], [-5.86, 7.27, 26.04], [-5.38, 9.97, 26.57], [-10.79, 9.01, 7.16], [-0.45, 4.03, 7.87], [-8.36, 7.06, 9.26], [-10.0, 12.87, 8.46], [0.6, 2.66, 8.31], [-0.18, 6.81, 9.01], [-1.0, 5.26, 8.91], [-7.93, 8.7, 9.32], [-10.92, 10.43, 9.8], [-1.03, 4.8, 10.62], [1.8, 6.72, 11.21], [-11.16, 9.83, 11.39], [-10.31, 8.3, 11.69], [-9.51, 12.36, 11.85], [-0.42, 2.46, 12.08], [-8.7, 8.08, 12.28], [-10.59, 11.13, 12.42], [-1.17, 5.78, 13.21], [-8.56, 7.54, 13.92], [-10.59, 9.28, 14.71], [-1.36, 5.3, 14.88], [-0.56, 3.77, 15.17], [-9.59, 7.95, 15.27], [-10.41, 12.13, 15.36], [1.1, 3.52, 15.65], [-0.74, 6.62, 15.83], [-8.56, 8.36, 16.62], [-11.02, 10.12, 17.33], [-0.74, 4.77, 18.11], [-8.75, 7.87, 18.29], [1.91, 6.34, 18.58], [0.26, 3.44, 18.67], [-10.41, 7.62, 18.77], [-1.36, 6.09, 19.06], [-8.13, 9.2, 19.23], [1.3, 3.85, 20.02], [-1.17, 5.61, 20.73], [-8.08, 7.33, 21.72], [1.11, 3.3, 21.68], [-10.36, 8.85, 21.84], [-9.54, 13.04, 22.11], [-0.57, 3.1, 22.11], [-8.77, 8.69, 22.54], [-10.55, 11.71, 22.61], [-1.06, 6.26, 23.46], [-8.79, 8.39, 24.29], [-11.22, 9.77, 24.26], [-1.38, 5.85, 25.13], [-0.58, 4.42, 25.74], [-10.2, 8.72, 25.29], [1.85, 5.55, 25.38], [1.09, 3.99, 25.49], [-10.78, 7.27, 26.04], [-10.31, 9.97, 26.57], [-0.94, 9.01, 7.16], [-5.37, 4.03, 7.87], [1.49, 7.06, 9.26], [-2.61, 5.78, 8.46], [-4.32, 2.66, 8.31], [-5.11, 6.81, 9.01], [-5.93, 5.26, 8.91], [-0.54, 1.62, 9.32], [-3.53, 3.35, 9.8], [-5.96, 4.8, 10.62], [-3.12, 6.72, 11.21], [-3.77, 2.75, 11.39], [-0.46, 8.3, 11.69], [-2.12, 5.28, 11.85], [-2.89, 9.54, 12.08], [-1.31, 1.0, 12.28], [-3.2, 4.05, 12.42], [-6.1, 5.78, 13.21], [1.3, 7.54, 13.92], [-3.2, 2.19, 14.71], [-6.29, 5.3, 14.88], [-5.49, 3.77, 15.17], [0.26, 7.95, 15.27], [-3.02, 5.05, 15.36], [-3.83, 3.52, 15.65], [-5.66, 6.62, 15.83], [-1.17, 1.27, 16.62], [-3.63, 3.04, 17.33], [-5.66, 4.77, 18.11], [-1.36, 0.79, 18.29], [-3.02, 6.34, 18.58], [-4.66, 3.44, 18.67], [-0.56, 7.62, 18.77], [-6.29, 6.09, 19.06], [-0.74, 2.12, 19.23], [-3.63, 3.85, 20.02], [-6.1, 5.61, 20.73], [1.78, 7.33, 21.72], [-3.81, 3.3, 21.68], [-2.97, 1.77, 21.84], [-2.15, 5.96, 22.11], [-3.03, 10.18, 22.11], [-1.38, 1.61, 22.54], [-3.16, 4.63, 22.61], [-5.99, 6.26, 23.46], [-1.4, 1.31, 24.29], [-3.83, 2.69, 24.26], [-6.31, 5.85, 25.13], [-5.51, 4.42, 25.74], [-2.81, 1.64, 25.29], [-3.08, 5.55, 25.38], [-3.84, 3.99, 25.49], [-0.93, 7.27, 26.04], [-2.92, 2.89, 26.57], [-1.55, 5.37, 50.44], [-4.19, 5.57, 49.53], [-4.87, 2.99, 48.43], [-2.94, 7.09, 46.51], [-3.14, 3.78, 45.5], [-6.26, 4.73, 44.49], [-1.74, 5.32, 42.65], [-4.37, 5.55, 41.62], [-5.03, 2.96, 40.61], [-2.97, 7.09, 38.77], [-3.14, 3.78, 37.75], [-6.26, 4.73, 36.74], [-1.74, 5.32, 34.9], [-4.37, 5.55, 33.87], [-5.07, 2.95, 32.88], [-3.1, 7.08, 31.0], [-3.34, 3.86, 30.01], [-6.48, 4.81, 29.06], [-11.4, 8.91, 50.44], [-1.73, 2.03, 49.53], [0.06, 6.53, 48.43], [-0.47, 3.55, 46.51], [1.79, 7.32, 45.5], [-1.34, 8.27, 44.49], [-11.59, 8.86, 42.65], [-1.91, 2.01, 41.62], [-0.1, 6.5, 40.61], [-0.5, 3.55, 38.77], [1.79, 7.32, 37.75], [-1.34, 8.27, 36.74], [-11.59, 8.86, 34.9], [-1.91, 2.01, 33.87], [-0.14, 6.49, 32.88], [-0.64, 3.54, 31.0], [1.58, 7.4, 30.01], [-1.56, 8.35, 29.06], [-8.94, 5.37, 50.44], [-9.12, 12.65, 49.53], [-9.79, 10.07, 48.43], [-10.33, 7.09, 46.51], [-8.07, 10.87, 45.5], [1.13, 4.73, 44.49], [-9.13, 5.32, 42.65], [-9.3, 12.64, 41.62], [-9.96, 10.04, 40.61], [-10.36, 7.09, 38.77], [-8.07, 10.87, 37.75], [1.13, 4.73, 36.74], [-9.13, 5.32, 34.9], [-9.3, 12.64, 33.87], [-9.99, 10.03, 32.88], [-10.49, 7.08, 31.0], [-8.27, 10.94, 30.01], [0.91, 4.81, 29.06], [-4.01, 8.91, 50.44], [-6.65, 9.11, 49.53], [-7.33, 6.53, 48.43], [-5.4, 10.64, 46.51], [-5.6, 7.32, 45.5], [-8.73, 8.27, 44.49], [-4.2, 8.86, 42.65], [-6.84, 9.1, 41.62], [-7.49, 6.5, 40.61], [-5.43, 10.63, 38.77], [-5.6, 7.32, 37.75], [-8.73, 8.27, 36.74], [-4.2, 8.86, 34.9], [-6.84, 9.1, 33.87], [-7.53, 6.49, 32.88], [-5.57, 10.62, 31.0], [-5.81, 7.4, 30.01], [-8.95, 8.35, 29.06]], "relaxed_positions_A": [[-5.87, 9.01, 7.16], [-7.84, 11.11, 7.87], [-3.44, 7.06, 9.26], [-7.54, 5.78, 8.46], [-6.79, 9.74, 8.31], [-10.03, 6.81, 9.01], [-8.39, 12.34, 8.91], [-3.0, 8.7, 9.32], [-5.99, 10.43, 9.8], [-8.42, 11.88, 10.62], [-8.05, 6.72, 11.21], [-6.24, 9.83, 11.39], [-5.39, 8.3, 11.69], [-7.05, 5.28, 11.85], [-7.82, 9.54, 12.08], [-3.77, 8.08, 12.28], [-5.66, 11.13, 12.42], [-8.56, 12.86, 13.21], [-3.63, 7.54, 13.92], [-5.66, 9.28, 14.71], [-8.75, 12.38, 14.88], [-7.95, 10.85, 15.17], [-4.66, 7.95, 15.27], [-7.95, 5.05, 15.36], [-6.29, 10.6, 15.65], [-10.59, 6.62, 15.83], [-3.63, 8.36, 16.62], [-6.1, 10.12, 17.33], [-8.13, 11.85, 18.11], [-3.83, 7.87, 18.29], [-7.95, 6.34, 18.58], [-7.13, 10.52, 18.67], [-5.49, 7.62, 18.77], [-8.75, 13.17, 19.06], [-3.2, 9.2, 19.23], [-6.1, 10.93, 20.02], [-8.56, 12.69, 20.73], [-3.17, 7.33, 21.71], [-6.28, 10.38, 21.68], [-5.44, 8.85, 21.86], [-7.08, 5.96, 22.11], [-7.96, 10.18, 22.12], [-3.85, 8.69, 22.55], [-5.62, 11.71, 22.61], [-8.46, 13.33, 23.46], [-3.87, 8.39, 24.3], [-6.29, 9.78, 24.29], [-8.79, 12.92, 25.14], [-7.99, 11.49, 25.75], [-5.27, 8.71, 25.3], [-8.02, 5.54, 25.38], [-6.32, 11.06, 25.53], [-5.86, 7.26, 26.05], [-5.4, 9.95, 26.6], [-10.79, 9.01, 7.16], [-0.45, 4.03, 7.87], [-8.36, 7.06, 9.26], [-10.0, 12.87, 8.46], [0.6, 2.66, 8.31], [-0.18, 6.81, 9.01], [-1.0, 5.26, 8.91], [-7.93, 8.7, 9.32], [-10.92, 10.43, 9.8], [-1.03, 4.8, 10.62], [1.8, 6.72, 11.21], [-11.16, 9.83, 11.39], [-10.31, 8.3, 11.69], [-9.51, 12.36, 11.85], [-0.42, 2.46, 12.08], [-8.7, 8.08, 12.28], [-10.59, 11.13, 12.42], [-1.17, 5.78, 13.21], [-8.56, 7.54, 13.92], [-10.59, 9.28, 14.71], [-1.36, 5.3, 14.88], [-0.56, 3.77, 15.17], [-9.59, 7.95, 15.27], [-10.41, 12.13, 15.36], [1.1, 3.52, 15.65], [-0.74, 6.62, 15.83], [-8.56, 8.36, 16.62], [-11.02, 10.12, 17.33], [-0.74, 4.77, 18.11], [-8.75, 7.87, 18.29], [1.91, 6.34, 18.58], [0.26, 3.44, 18.67], [-10.41, 7.62, 18.77], [-1.36, 6.09, 19.06], [-8.13, 9.2, 19.23], [1.3, 3.85, 20.02], [-1.17, 5.61, 20.73], [-8.07, 7.33, 21.71], [1.12, 3.3, 21.68], [-10.36, 8.85, 21.84], [-9.54, 13.04, 22.11], [-0.57, 3.1, 22.1], [-8.77, 8.69, 22.54], [-10.56, 11.71, 22.61], [-1.09, 6.29, 23.45], [-8.79, 8.37, 24.29], [-11.21, 9.77, 24.25], [-1.39, 5.85, 25.12], [-0.61, 4.39, 25.66], [-10.2, 8.71, 25.29], [1.83, 5.55, 25.37], [1.07, 3.98, 25.49], [-10.8, 7.26, 26.04], [-10.32, 9.97, 26.56], [-0.94, 9.01, 7.16], [-5.37, 4.03, 7.87], [1.49, 7.06, 9.26], [-2.61, 5.78, 8.46], [-4.32, 2.66, 8.31], [-5.11, 6.81, 9.01], [-5.93, 5.26, 8.91], [-0.54, 1.62, 9.32], [-3.53, 3.35, 9.8], [-5.96, 4.8, 10.62], [-3.12, 6.72, 11.21], [-3.77, 2.75, 11.39], [-0.46, 8.3, 11.69], [-2.12, 5.28, 11.85], [-2.89, 9.54, 12.08], [-1.31, 1.0, 12.28], [-3.2, 4.05, 12.42], [-6.1, 5.78, 13.21], [1.3, 7.54, 13.92], [-3.2, 2.19, 14.71], [-6.29, 5.3, 14.88], [-5.49, 3.77, 15.17], [0.26, 7.95, 15.27], [-3.02, 5.05, 15.36], [-3.83, 3.52, 15.65], [-5.66, 6.62, 15.83], [-1.17, 1.27, 16.62], [-3.63, 3.04, 17.33], [-5.66, 4.77, 18.11], [-1.36, 0.79, 18.29], [-3.02, 6.34, 18.58], [-4.66, 3.44, 18.67], [-0.56, 7.62, 18.77], [-6.29, 6.09, 19.06], [-0.74, 2.12, 19.23], [-3.63, 3.85, 20.02], [-6.1, 5.61, 20.73], [1.78, 7.32, 21.7], [-3.82, 3.3, 21.68], [-2.97, 1.77, 21.84], [-2.16, 5.97, 22.1], [-3.03, 10.18, 22.12], [-1.37, 1.61, 22.52], [-3.16, 4.63, 22.61], [-6.0, 6.26, 23.47], [-1.39, 1.3, 24.27], [-3.82, 2.69, 24.26], [-6.32, 5.84, 25.14], [-5.51, 4.4, 25.72], [-2.79, 1.63, 25.27], [-3.09, 5.56, 25.39], [-3.84, 3.98, 25.5], [-0.9, 7.26, 26.02], [-2.89, 2.88, 26.55], [-1.56, 5.37, 50.4], [-4.2, 5.57, 49.49], [-4.87, 3.0, 48.4], [-2.95, 7.1, 46.47], [-3.15, 3.79, 45.46], [-6.27, 4.74, 44.45], [-1.74, 5.32, 42.61], [-4.38, 5.56, 41.59], [-5.04, 2.97, 40.58], [-2.98, 7.09, 38.74], [-3.15, 3.79, 37.71], [-6.27, 4.74, 36.7], [-1.74, 5.32, 34.86], [-4.38, 5.56, 33.83], [-5.07, 2.95, 32.85], [-3.09, 7.1, 31.01], [-3.36, 3.91, 30.01], [-6.49, 4.86, 29.04], [-11.41, 8.91, 50.4], [-1.74, 2.03, 49.49], [0.05, 6.54, 48.4], [-0.48, 3.56, 46.47], [1.78, 7.33, 45.46], [-1.34, 8.28, 44.45], [-11.6, 8.86, 42.61], [-1.92, 2.02, 41.59], [-0.11, 6.51, 40.58], [-0.51, 3.55, 38.74], [1.78, 7.33, 37.71], [-1.34, 8.28, 36.7], [-11.6, 8.86, 34.86], [-1.92, 2.02, 33.83], [-0.14, 6.49, 32.85], [-0.66, 3.55, 30.97], [1.58, 7.44, 29.95], [-1.62, 8.4, 29.06], [-8.95, 5.37, 50.4], [-9.13, 12.65, 49.49], [-9.8, 10.08, 48.4], [-10.34, 7.1, 46.47], [-8.08, 10.87, 45.46], [1.12, 4.74, 44.45], [-9.13, 5.32, 42.61], [-9.31, 12.64, 41.59], [-9.97, 10.05, 40.58], [-10.37, 7.09, 38.74], [-8.08, 10.87, 37.71], [1.12, 4.74, 36.7], [-9.13, 5.32, 34.86], [-9.31, 12.64, 33.83], [-10.0, 10.04, 32.84], [-10.49, 7.09, 30.95], [-8.25, 10.95, 29.96], [0.92, 4.83, 29.05], [-4.02, 8.91, 50.4], [-6.66, 9.11, 49.49], [-7.34, 6.54, 48.4], [-5.41, 10.64, 46.47], [-5.61, 7.33, 45.46], [-8.73, 8.28, 44.45], [-4.21, 8.86, 42.61], [-6.84, 9.1, 41.59], [-7.5, 6.51, 40.58], [-5.44, 10.64, 38.74], [-5.61, 7.33, 37.71], [-8.73, 8.28, 36.7], [-4.21, 8.86, 34.86], [-6.84, 9.1, 33.83], [-7.54, 6.5, 32.85], [-5.56, 10.64, 30.98], [-5.8, 7.44, 30.01], [-8.85, 8.32, 29.06]], "largest_force_eV_per_A": 0.037}, "notes_on_the_results": {"warnings": ["Alone, the slab of GeO₂ has states deep in its gap, as a face that isn't fully reconstructed does. Its bare levels, the dipole and the work may therefore be far from a real surface's, and so may the line-up where the crystals hardly bond.", "The joined cell has rearranged, moving an atom of O in GeO₂ by 2.0 Å, and another search could end elsewhere.", "Alone, the slab of GeO₂ has rearranged, moving an atom of O by 2.0 Å, much as in the joined cell. Its bare levels are that slab's, and the work is measured against it.", "The two joined cells are within 0.1 J/m² of each other, so either may form. The standard errors allow half of the differences between their values.", "The comparison with measurements had each search's own bare slabs and joined cell, so it doesn't test a work that is found this way.", "The comparison with measurements had no search of the whole zone, and took every spin–orbit shift from r²SCAN, so it doesn't test how the edges of Te are found here."]}, "run_times": ["structure search with the learned potential PET-MAD and D3 (234 atoms): 1,208 s on 16 vCPUs (AMD EPYC).", "r²SCAN+rVV10 potentials and edges of a bulk crystal in our DFT code, 2 runs (3 to 9 atoms): 4 s each on 16 vCPUs (AMD EPYC).", "HSE06 band edges of a bulk crystal in our DFT code, 2 runs (3 to 9 atoms): 7 to 9 s each on 16 vCPUs (AMD EPYC).", "r²SCAN+rVV10 relaxation of a slab in our DFT code, 3 runs (72 to 234 atoms): 82 to 2,560 s each on 16 vCPUs (AMD EPYC).", "r²SCAN+rVV10 single point of a slab in our DFT code, 3 runs (72 to 234 atoms): 39 to 853 s each on 16 vCPUs (AMD EPYC).", "r²SCAN+rVV10 single point of the table's slab in our DFT code (162 atoms): 228 s on 16 vCPUs (Intel Xeon).", "r²SCAN+rVV10 single point of a slab in our DFT code, 2 runs (234 atoms): 281 to 287 s each on 32 vCPUs (AMD EPYC).", "r²SCAN+rVV10 single point of a slab in our DFT code (162 atoms): 68 s on 16 vCPUs (Intel Xeon).", "r²SCAN+rVV10 single point of a slab in our DFT code (72 atoms): 137 s on 8 vCPUs (Intel Xeon).", "potentials and band edges of a bulk crystal in our DFT code, in r²SCAN+rVV10, 2 runs (3 to 9 atoms): 4 to 6 s each on 16 vCPUs (AMD EPYC, Intel Xeon).", "search of a film's placings with the learned potential PET-MAD and D3 (234 atoms): 179 s on 16 vCPUs (AMD EPYC).", "r²SCAN+rVV10 relaxation of a slab in our DFT code (234 atoms): 285 s on 32 vCPUs (Intel Xeon).", "HSE06 band edges of GeO₂, at listed points and over the zone, in our DFT code (9 atoms): 12 s on 16 vCPUs (Intel Xeon).", "HSE06 band edges of Te, at listed points and over the zone, in our DFT code (3 atoms): 18 s on 16 vCPUs (AMD EPYC).", "HSE06 band edges of Te over the zone, without and with spin–orbit coupling, each started from r²SCAN, in our DFT code (3 atoms): 130 s on 16 vCPUs (Intel Xeon)."]}